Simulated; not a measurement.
{"formula": "Ba3MnThS6", "space_group": "R-3c", "property": "orbital make-up of the electronic states", "method": {"name": "r²SCAN+rVV10, with Löwdin's projections of the states", "program": "our DFT code", "known_error": "In our tests on 61 crystals, our DFT code and VASP agreed within 0.05 eV on a centre and 1 point on a share nine times in ten, but another choice of orbitals often changes a share by 10 to 60% of itself, and typically moves a centre by 0.1 eV, or by 0.3 for an early metal's d and 0.7 for a metal's p."}, "notes": ["Our DFT code projects the states on free atoms' orbitals, made orthogonal by Löwdin's method, and our own script averages over energy, so counts and shares are approximate.", "A shell's centre is the mean energy of the middle 80% of its filled states, over all its element's atoms, and its marks are the means around their 10% and 90% points. Its count includes its share of the bonds, so a formally empty shell has one too.", "Energies are from the valence-band top, and states are counted down to −12 eV, or −17 for Ba 5p, Th 6d and S 3p. A shell may have gaps between its marks, so its centre is a mean and needn't be a level. Weight in a distant band can pull a mark far out, and the centre too.", "The shares of the highest filled and the lowest empty state are means over any states that are degenerate with them. Those within 0.3 eV can differ, since a flatter band nearby can outweigh that state.", "In reality the 5f states of Th are much changed by spin–orbit coupling and by correlation, which are left out, so their figures are only a rough guide.", "The rest of the states lies in shells that aren't named, such as most elements' outer s, or in no orbital, as between the atoms. Most metals' empty p shells aren't projected on, so their neighbours' counts and shares take in part of that weight.", "The empty d shell of Ba is projected on for the shares, and not for the counts.", "The d shells of Ba and Th are wide enough to take in part of the neighbours' states, so their weight in the filled states can be too high.", "The f shell of Th is empty in the free atom, so its count is mixed in from other states, and its weight in the filled states depends much on the projection.", "r²SCAN puts the empty f levels of Th too low, so their share of the lowest empty states can be too high.", "These states are calculated without spin–orbit coupling, which would split Ba 5p, Th 5f and Th 6d.", "The remaining notes are on the crystal's structure and ground state.", "Without a U, the gap in r²SCAN+rVV10 of a compound with moments on an open d shell can be several times too narrow.", "r²SCAN+rVV10 can choose the wrong magnetic order, or give one to a crystal that really has none."], "caution": "The crystal's structure or ground state is in some doubt; see the notes after the results.", "values": {"filled_shells": {"Ba 5p": {"electrons_per_atom": 6.0, "centre_eV": -12.6, "lower_mark_eV": -13.3, "upper_mark_eV": -11.4}, "Mn 3d": {"electrons_per_atom": 5.3, "centre_eV": -2.63, "lower_mark_eV": -3.7, "upper_mark_eV": -0.6}, "Th 6d": {"electrons_per_atom": 2.4, "centre_eV": null, "lower_mark_eV": null, "upper_mark_eV": -1.9}, "Th 5f": {"electrons_per_atom": 0.7, "centre_eV": -1.91, "lower_mark_eV": -4.9, "upper_mark_eV": -0.8}, "S 3p": {"electrons_per_atom": 5.1, "centre_eV": -2.33, "lower_mark_eV": -3.7, "upper_mark_eV": -1.1}}, "shares_within_0.3_eV_of_the_valence_band_top_percent": {"S 3p": 56, "Mn 3d": 32, "Ba 5d": 6, "Th 5f": 2, "Th 6d": 1, "the rest": 4}, "shares_within_0.3_eV_of_the_conduction_band_bottom_percent": {"Ba 5d": 30, "Th 6d": 23, "Mn 3d": 22, "Th 5f": 10, "S 3p": 6, "the rest": 9}, "shares_of_the_highest_filled_state_percent": {"S 3p": 60, "Mn 3d": 31, "Ba 5d": 4, "Th 5f": 2, "Th 6d": 1, "the rest": 4}, "shares_of_the_lowest_empty_state_percent": {"Ba 5d": 29, "Mn 3d": 25, "Th 6d": 25, "Th 5f": 8, "S 3p": 4, "the rest": 10}}, "structure": {"cell": {"a": 12.086, "c": 13.842}, "sites": [["Ba", "18e", 0.3796, 0, 0.25], ["Mn", "6b", 0, 0, 0], ["Th", "6a", 0, 0, 0.25], ["S", "36f", 0.0258, 0.1826, 0.3847]], "relaxed_in": "r²SCAN+rVV10", "starting_structure": "a guess, made by putting other elements into another crystal's structure, and relaxing or resizing it with learned potentials"}, "ground_state": {"method": "r²SCAN+rVV10", "program": "our DFT code", "energy_above_hull_meV_per_atom": 1, "magnetic_order": "antiferromagnetic"}, "notes_on_the_results": {"notes": ["Part of Th 6d lies far down, among the s bands, which pull its lower mark down to −12.2 eV, and can pull its centre too, which comes out at −4.31 eV, so neither is given as a value.", "The highest energy at which Ba 5p holds most of the states is −12.18 eV, with no empty range between that and the next filled states.", "The remaining notes are on the crystal's structure and ground state.", "In rougher runs, whose k-points may differ, another magnetic order lies only 1.3 meV per Mn above the one that is given, and has a gap in r²SCAN+rVV10 that is about 0.3 eV narrower."]}, "run_times": {"this_property": ["Our DFT code, r²SCAN+rVV10 single point with density of states, 2 runs (44 atoms, 3×3×3 k-mesh, 175-point k-mesh for the density of states, spin-polarised): 3.3 to 7.8 min each on 16 vCPUs.", "Of these, the runs added for the analysis of the shells (methods run: r²SCAN+rVV10) used 2.1 vCPU-hours.", "Of these, the runs added for the analysis of the band edges (methods run: r²SCAN+rVV10) used 53 vCPU-minutes.", "A calculation may also rest on runs that weren't added for it."]}}